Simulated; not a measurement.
{"formula": "MnRh4Al3", "space_group": "I4/mmm", "property": "magnetic ground state among collinear orders", "method": {"name": "r²SCAN", "program": "dft", "known_error": "On metals of V to Ni other than oxides and halides in our tests, it told rightly whether a magnet has a net moment or is an antiferromagnet in 82 of 96, made strong magnets' net moments 14% too large on average, and gave moments to 13 of 22 that have no magnetic order. Its competing phases and elements may have used any of our builds. Put on one zero, their energies agreed within 0.13 meV per atom in nine of ten, but about one magnetic run in fifty ended in another state."}, "notes": ["The moments are spins alone, and a site's is that within a sphere whose radius is about 0.4 of its atom's shortest bond.", "A label such as Al1 counts that element's sites, in the structure's order.", "The polarisation is averaged over about 0.1 eV.", "Moments that are too large can reverse the polarisation's sign, as they do in iron.", "In our tests r²SCAN made most magnetic metals' net moments too large, a few by over half. A weak moment can be several times too large, and even a large one may not be real."], "caution": "Some of these results are doubtful; see the notes after them.", "values": {"magnetic_order": "ferromagnetic", "kind_of_order_is_decided_in_this_method": true, "net_moment_μB_per_formula_unit": 4.63, "magnetisation_T": 0.5, "site_moments_μB": {"Mn": 3.9, "Rh": 0.21, "Al1": -0.04}, "spin_polarisation_at_fermi_level_percent": 14, "list_of_orders": [{"order": "parallel spins", "energy_meV_per_magnetic_atom": 0}, {"order": "spins opposed in none of the Mn–Mn pairs at 4.23 Å and half at 6.70 Å", "energy_meV_per_magnetic_atom": 9.3}, {"order": "spins opposed in none of the Mn–Mn pairs at 4.23 Å and all at 6.70 Å", "energy_meV_per_magnetic_atom": 22}, {"order": "spins opposed in half of the Mn–Mn pairs at 4.23 Å and half at 6.70 Å", "energy_meV_per_magnetic_atom": 46}, {"order": "spins opposed in all of the Mn–Mn pairs at 4.23 Å and half at 6.70 Å", "energy_meV_per_magnetic_atom": 67}]}, "structure": {"cell": {"a": 4.226, "c": 12.001}, "sites": [["Mn", "2a", 0, 0, 0], ["Rh", "8g", 0, 0.5, 0.1276], ["Al", "2b", 0, 0, 0.5], ["Al", "4e", 0, 0, 0.2489]], "relaxed_in": "r²SCAN", "starting_structure": "a guess, made by putting other elements into another crystal's structure, and relaxing or resizing it with learned potentials"}, "ground_state": {"method": "r²SCAN", "program": "dft", "energy_above_hull_meV_per_atom": 0}, "notes_on_the_results": {"notes": ["By their coarse meshes of k-points, the list's energies can be several meV off.", "This is the lowest state found from five collinear starts. The list's distances and energies, per Mn, are from rougher runs with fewer k-points, on the structure relaxed from parallel spins. With the full k-points, and relaxed only where that promised a gain, the best other state of short period (spins opposed in none of the pairs at 4.23 Å and all at 6.70 Å) lies 30 meV per Mn higher. An order that turns over less often, as with two layers up and two down, or unevenly, as with one spin in four, lies closer to parallel spins, at +15.5 meV per Mn with the full k-points, but isn't counted as the best other state."]}}